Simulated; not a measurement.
{"material": "P-1 Mg₂V₂O₇(001) on P2₁/c ZrO₂(110)", "family": "junctions of semiconductors and insulators", "design": {"substrate": "ZrO2", "film": "Mg2V2O7", "fit": 1}, "method": "One abrupt interface between two stoichiometric slabs in vacuum, at 0 K, with the film strained to the substrate. Indices are on the axes of each space group's standard setting. Each crystal was relaxed beforehand in r²SCAN+rVV10 in VASP. The learned potential PET-MAD ranked its faces and endings, and with D3 chose the arrangement, and but for magnetic metals and some other magnets set the film's thinning and inner displacements and each slab's far face, which DFT holds as they are. r²SCAN+rVV10 in our DFT code (PAW, 480 eV, dipole correction) relaxed up to 6 Å on each side of the interface, and the same atoms of each slab alone, for up to three pairs of endings. The values are those of the pair with the highest work of separation less the cost of its two cuts, which is the potential's less what the bare slabs gain in DFT. Band edges are those of the unstrained bulk crystals in HSE06, plus any spin–orbit shift from r²SCAN in VASP, lined up by the atoms' potentials in each slab's middle, and followed to the interface along any field there.", "check_against_measurements": {"summary": "The valence offsets were compared with published measurements on 103 pairs, whatever face was measured, and the conduction offsets on 40, many of them derived from measured gaps. They were 0.91 and 0.93 eV off (root mean square). Half of the valence offsets were within 0.38 eV, but 19 missed by over 1 eV, and the worst by 3.9 eV. Sorted afterwards, those with a face that is said to be made neutral by a partly filled plane, or with a warning of a field, did no better than predicting no change, and those with a gap of over 6 eV were about 1.2 eV off. The work and the dipole are unchecked. About a fifth of the library was added after this comparison: most of its magnets, ordered alloys and semimetals, every crystal of over 24 atoms, and those with Pr, Nd or a noble gas.", "properties": {"valence offset": {"bar": "missed, with a mean error in a change of 0.92 eV, against a bar of 0.35 and 1.76 for predicting no change", "least_change_taken_as_resolved": "0.95 eV"}, "conduction offset": {"bar": "missed, with a mean error in a change of 0.70 eV, against a bar of 0.35 and 1.42 for predicting no change", "least_change_taken_as_resolved": "0.95 eV"}}}, "warnings": ["Nothing tests how far the two crystals would react in time, or whether this interface could be grown. Other faces, endings or oxygen contents can give very different values."], "caution": "Some of these results are doubtful; see the notes after them.", "substrate": {"formula": "ZrO2", "space_group": "P2_1/c", "lattice_lengths_A": [5.141, 5.22, 5.318], "face": "(110)", "cells_in_the_ending": 1, "outer_planes_before_relaxing": "ZrO₃, Zr at 0.5 Å, O at 0.8 Å, O at 1.5 Å", "on_the_relaxed_bare_face": "each element's outermost atom lies at a depth of 0.0 Å for O and 0.4 Å for Zr", "hse06_gap_eV": 5.2, "r2scan_rvv10_gap_without_spin_orbit_coupling_eV": 4.13, "spin_orbit_coupling_included": true, "bare_ionisation_energy_eV": 6.92, "bare_electron_affinity_eV": 1.71}, "film": {"formula": "Mg2V2O7", "space_group": "P-1", "lattice_lengths_A": [4.923, 5.367, 10.513], "face": "(001)", "cells_in_the_ending": 1, "outer_planes_before_relaxing": "O₂, Mg at 0.4 Å, V at 0.9 Å, O₂ at 1.8 Å", "on_the_relaxed_bare_face": "each element's outermost atom lies at a depth of 0.0 Å for O, 0.5 Å for Mg and 1.0 Å for V", "note": "The lattice lengths are the unstrained crystal's, and the bare levels the strained film's.", "hse06_gap_eV": 4.22, "r2scan_rvv10_gap_without_spin_orbit_coupling_eV": 3.02, "spin_orbit_coupling_included": false, "bare_ionisation_energy_eV": 8.05, "bare_electron_affinity_eV": 3.83}, "fit": "3 cells of Mg₂V₂O₇(001) on 2 of ZrO₂(110), with [010] along [001], in 77.4 Å² and 252 atoms; the film is strained by +1.0% and −2.3% in the plane and +0.7% along its normal", "values": {"valence_offset_eV": -1.26, "conduction_offset_eV": -2.24, "work_of_separation_J_per_m2": 1.52, "shortest_distance_across_A": 1.96, "interface_dipole_eV": -0.13, "alignment": "staggered (type II), with the lower conduction edge in Mg₂V₂O₇ and the higher valence edge in ZrO₂"}, "standard_errors": {}, "definitions": {"valence_offset_eV": "The film's valence edge less the substrate's.", "conduction_offset_eV": "The film's conduction edge less the substrate's.", "work_of_separation_J_per_m2": "The energy to part the interface into two relaxed slabs, with the film still strained.", "shortest_distance_across_A": "The shortest distance between an atom of the substrate and one of the film.", "interface_dipole_eV": "How far joining raises the film's levels against the substrate's, from where a common vacuum level puts them."}, "search": ["the learned potential PET-MAD, with D3's dispersion, relaxed 32 placings, and has a work of separation of 1.57 J/m² for this one", "ZrO₂ ends, before relaxing and in one cell of its face, in ZrO₃, Zr at 0.5 Å, O at 0.8 Å, O at 1.5 Å", "Mg₂V₂O₇ ends, before relaxing and in one cell of its face, in O₂, Mg at 0.4 Å, V at 0.9 Å, O₂ at 1.8 Å"], "other_endings": [], "bonding": "shortest distance across 1.96 Å (Mg–O, the film's atom first); contacts within 1.17 times their covalent radii and 0.7 Å of both atoms' shortest: Mg–O 6.5 per nm² at 1.96–2.19 Å, O–Zr 7.7 per nm² at 2.16–2.61 Å", "structure": {"cell_A": [[5.318, 0.0, 0.0], [-1.661, 14.559, 0.0], [0.0, 0.0, 51.2]], "symbols": "O O O Zr Zr O O Zr Zr O O O O O O Zr Zr O O Zr Zr O O O O O O Zr Zr O O Zr Zr O O O O O O Zr Zr O O Zr Zr O O O O O O Zr Zr O O Zr Zr O O O O O O Zr Zr O O Zr Zr O O O O O O Zr Zr O O Zr Zr O O O O O O Zr Zr O O Zr Zr O O O O O O Zr Zr O O Zr Zr O O O O O O Zr Zr O O Zr Zr O O O O O Mg V O O O V Mg O O O O Mg V O O O V Mg O O O O Mg V O O O V Mg O O O O Mg V O O O V Mg O O O O Mg V O O O V Mg O O O O Mg V O O O V Mg O O O O Mg V O O O V Mg O O O O Mg V O O O V Mg O O O O Mg V O O O V Mg O O O O Mg V O O O V Mg O O O O Mg V O O O V Mg O O O O Mg V O O O V Mg O O", "substrate_atoms": 120, "positions_from_the_learned_potential_A": [[2.78, 4.17, 6.82], [0.26, 4.27, 6.87], [3.08, 7.17, 6.95], [1.43, 2.59, 7.19], [1.54, 5.93, 7.32], [1.3, 0.49, 7.15], [-0.24, 2.27, 8.31], [4.1, 4.09, 8.44], [4.94, 0.22, 8.6], [2.44, 2.71, 8.84], [0.06, 5.82, 8.91], [2.69, 5.72, 9.02], [3.74, 0.65, 10.37], [1.09, 0.74, 10.45], [4.1, 3.64, 10.54], [1.44, 6.25, 10.68], [2.37, 2.4, 10.89], [1.44, 4.22, 11.12], [-0.31, 5.97, 11.85], [4.96, 0.51, 12.16], [-0.3, 3.96, 12.36], [2.35, 6.59, 12.46], [0.93, 2.19, 12.57], [3.59, 2.24, 12.62], [3.73, 4.42, 14.02], [1.07, 4.47, 14.07], [4.96, 0.07, 14.18], [2.3, 2.69, 14.28], [2.35, 6.15, 14.48], [2.3, 0.69, 14.79], [0.53, 2.43, 15.49], [-0.36, 4.26, 15.8], [0.53, 0.43, 15.99], [3.18, 3.06, 16.1], [0.93, 5.93, 16.21], [3.59, 5.98, 16.26], [4.56, 0.88, 17.65], [1.9, 0.94, 17.71], [-0.36, 3.81, 17.82], [2.3, 6.44, 17.92], [3.19, 2.61, 18.12], [2.3, 4.44, 18.42], [0.49, 6.17, 19.09], [0.47, 0.71, 19.43], [0.53, 4.17, 19.62], [3.11, 6.87, 19.77], [1.75, 2.37, 19.82], [4.41, 2.47, 19.91], [4.54, 4.69, 21.27], [1.91, 4.59, 21.25], [0.5, 0.29, 21.47], [3.12, 2.91, 21.59], [3.14, 6.38, 21.81], [3.14, 0.9, 22.1], [1.31, 2.62, 22.81], [0.41, 4.43, 22.96], [1.41, 0.56, 23.24], [3.94, 3.38, 23.37], [1.52, 6.12, 23.09], [4.26, 6.45, 23.65], [1.95, 11.45, 6.82], [-0.57, 11.55, 6.87], [2.25, 14.45, 6.95], [0.6, 9.86, 7.19], [0.71, 13.21, 7.32], [0.47, 7.77, 7.15], [-1.07, 9.55, 8.31], [3.27, 11.36, 8.44], [4.11, 7.5, 8.6], [1.6, 9.99, 8.84], [-0.77, 13.1, 8.91], [1.86, 13.0, 9.02], [2.91, 7.93, 10.37], [0.26, 8.02, 10.45], [3.27, 10.92, 10.54], [0.61, 13.53, 10.68], [1.54, 9.68, 10.89], [0.61, 11.5, 11.12], [-1.14, 13.25, 11.85], [4.13, 7.79, 12.16], [-1.14, 11.24, 12.36], [1.52, 13.87, 12.46], [0.1, 9.46, 12.57], [2.76, 9.52, 12.62], [2.9, 11.7, 14.02], [0.24, 11.75, 14.07], [4.13, 7.35, 14.18], [1.47, 9.97, 14.28], [1.52, 13.43, 14.48], [1.47, 7.97, 14.79], [-0.31, 9.71, 15.49], [-1.19, 11.53, 15.8], [-0.3, 7.71, 15.99], [2.35, 10.33, 16.1], [0.1, 13.21, 16.21], [2.76, 13.26, 16.26], [3.73, 8.16, 17.65], [1.07, 8.22, 17.71], [-1.19, 11.09, 17.82], [1.47, 13.72, 17.92], [2.35, 9.89, 18.12], [1.47, 11.72, 18.42], [-0.31, 13.46, 19.1], [-0.37, 8.01, 19.44], [-0.28, 11.43, 19.62], [2.35, 14.11, 19.75], [0.93, 9.67, 19.83], [3.58, 9.74, 19.91], [3.77, 11.95, 21.21], [1.1, 11.99, 21.31], [-0.38, 7.56, 21.43], [2.34, 10.22, 21.65], [2.41, 13.64, 21.81], [2.37, 8.28, 22.29], [0.43, 9.91, 22.63], [-0.33, 11.8, 22.96], [0.45, 7.9, 23.22], [3.09, 10.92, 23.42], [1.0, 13.39, 23.47], [3.71, 13.43, 23.53], [0.18, 5.85, 44.38], [3.47, 3.88, 44.13], [1.41, 7.4, 43.85], [-0.53, 4.66, 43.43], [0.63, 3.54, 42.86], [2.16, 6.39, 42.41], [4.49, 5.28, 41.75], [3.03, 6.06, 41.08], [0.34, 3.96, 40.61], [3.5, 7.52, 40.33], [2.07, 4.98, 40.15], [0.77, 7.48, 39.32], [4.63, 5.0, 39.06], [3.02, 3.7, 38.85], [-0.11, 6.43, 38.32], [3.78, 7.3, 37.64], [0.75, 6.14, 36.96], [2.54, 3.92, 36.83], [3.76, 3.02, 36.04], [1.41, 4.98, 35.5], [-0.38, 4.02, 35.36], [2.91, 6.41, 35.12], [2.56, 3.81, 34.22], [0.52, 6.2, 33.98], [4.06, 5.24, 33.84], [1.71, 7.2, 33.3], [2.92, 6.3, 32.52], [4.73, 4.08, 32.38], [1.69, 2.92, 31.7], [0.27, 3.79, 31.02], [2.44, 6.52, 30.49], [0.79, 5.26, 30.32], [4.1, 7.61, 30.03], [3.43, 5.17, 29.21], [1.35, 7.65, 28.98], [-0.23, 6.28, 28.85], [2.52, 4.12, 28.22], [1.15, 5.19, 27.67], [3.32, 3.69, 26.85], [4.42, 6.4, 26.71], [0.52, 5.72, 26.12], [3.36, 7.36, 25.32], [1.41, 6.95, 25.4], [0.34, 4.35, 25.11], [-0.38, 10.7, 44.38], [2.91, 8.74, 44.13], [0.86, 12.25, 43.85], [-1.08, 9.51, 43.43], [0.07, 8.39, 42.86], [1.61, 11.24, 42.41], [3.94, 10.13, 41.75], [2.47, 10.91, 41.08], [-0.21, 8.81, 40.61], [2.94, 12.37, 40.33], [1.52, 9.84, 40.15], [0.22, 12.33, 39.32], [4.08, 9.85, 39.06], [2.47, 8.55, 38.85], [-0.67, 11.29, 38.32], [3.22, 12.15, 37.64], [0.19, 10.99, 36.96], [1.99, 8.77, 36.83], [3.21, 7.88, 36.04], [0.86, 9.84, 35.5], [-0.93, 8.88, 35.36], [2.35, 11.27, 35.12], [2.0, 8.66, 34.22], [-0.03, 11.06, 33.98], [3.5, 10.09, 33.84], [1.15, 12.05, 33.3], [2.37, 11.15, 32.52], [4.17, 8.93, 32.38], [1.14, 7.77, 31.7], [-0.29, 8.64, 31.02], [1.89, 11.38, 30.49], [0.22, 10.11, 30.29], [3.56, 12.46, 30.02], [2.78, 10.12, 29.11], [0.83, 12.43, 28.88], [-0.78, 11.11, 28.84], [1.84, 9.06, 28.15], [0.32, 9.91, 27.49], [2.77, 8.62, 26.89], [3.58, 11.19, 26.24], [-0.42, 10.26, 25.89], [2.38, 12.34, 24.84], [0.58, 11.27, 24.99], [-0.65, 8.84, 24.92], [0.73, 0.99, 44.38], [2.36, 13.59, 44.13], [1.97, 2.55, 43.85], [-1.63, 14.36, 43.43], [-0.48, 13.24, 42.86], [2.71, 1.54, 42.41], [5.04, 0.43, 41.75], [3.58, 1.21, 41.08], [-0.76, 13.66, 40.61], [4.05, 2.66, 40.33], [2.62, 0.13, 40.15], [1.33, 2.63, 39.32], [5.19, 0.14, 39.06], [1.92, 13.4, 38.85], [0.44, 1.58, 38.32], [4.33, 2.44, 37.64], [1.3, 1.29, 36.96], [1.44, 13.63, 36.83], [2.65, 12.73, 36.04], [1.97, 0.13, 35.5], [-1.48, 13.73, 35.36], [3.46, 1.56, 35.12], [1.45, 13.52, 34.22], [1.08, 1.35, 33.98], [4.61, 0.38, 33.84], [2.26, 2.35, 33.3], [3.48, 1.45, 32.52], [3.62, 13.79, 32.38], [0.58, 12.62, 31.7], [-0.84, 13.49, 31.02], [3.0, 1.67, 30.49], [1.34, 0.39, 30.29], [4.68, 2.7, 30.06], [3.86, 0.39, 28.9], [2.01, 2.76, 29.08], [0.34, 1.42, 28.86], [1.27, 13.82, 27.99], [1.35, 0.03, 27.46], [2.03, 13.42, 26.59], [0.42, 2.45, 27.03], [1.1, 1.24, 26.15], [4.09, 2.77, 25.23], [2.5, 1.48, 25.22], [-0.02, 1.04, 24.89]], "relaxed_positions_A": [[2.78, 4.17, 6.82], [0.26, 4.27, 6.87], [3.08, 7.17, 6.95], [1.43, 2.59, 7.19], [1.54, 5.93, 7.32], [1.3, 0.49, 7.15], [-0.24, 2.27, 8.31], [4.1, 4.09, 8.44], [4.94, 0.22, 8.6], [2.44, 2.71, 8.84], [0.06, 5.82, 8.91], [2.69, 5.72, 9.02], [3.74, 0.65, 10.37], [1.09, 0.74, 10.45], [4.1, 3.64, 10.54], [1.44, 6.25, 10.68], [2.37, 2.4, 10.89], [1.44, 4.22, 11.12], [-0.31, 5.97, 11.85], [4.96, 0.51, 12.16], [-0.3, 3.96, 12.36], [2.35, 6.59, 12.46], [0.93, 2.19, 12.57], [3.59, 2.24, 12.62], [3.73, 4.42, 14.02], [1.07, 4.47, 14.07], [4.96, 0.07, 14.18], [2.3, 2.69, 14.28], [2.35, 6.15, 14.48], [2.3, 0.69, 14.79], [0.53, 2.43, 15.49], [-0.36, 4.26, 15.8], [0.53, 0.43, 15.99], [3.18, 3.06, 16.1], [0.93, 5.93, 16.21], [3.59, 5.98, 16.26], [4.56, 0.88, 17.65], [1.9, 0.94, 17.71], [-0.36, 3.81, 17.82], [2.3, 6.44, 17.92], [3.19, 2.61, 18.12], [2.3, 4.44, 18.42], [0.48, 6.17, 19.1], [0.47, 0.71, 19.42], [0.53, 4.17, 19.61], [3.1, 6.87, 19.78], [1.76, 2.36, 19.83], [4.42, 2.47, 19.92], [4.54, 4.69, 21.27], [1.91, 4.6, 21.26], [0.5, 0.28, 21.46], [3.13, 2.91, 21.58], [3.14, 6.37, 21.8], [3.15, 0.9, 22.1], [1.32, 2.62, 22.82], [0.42, 4.43, 22.95], [1.41, 0.56, 23.22], [3.96, 3.37, 23.37], [1.54, 6.12, 23.12], [4.27, 6.44, 23.66], [1.95, 11.45, 6.82], [-0.57, 11.55, 6.87], [2.25, 14.45, 6.95], [0.6, 9.86, 7.19], [0.71, 13.21, 7.32], [0.47, 7.77, 7.15], [-1.07, 9.55, 8.31], [3.27, 11.36, 8.44], [4.11, 7.5, 8.6], [1.6, 9.99, 8.84], [-0.77, 13.1, 8.91], [1.86, 13.0, 9.02], [2.91, 7.93, 10.37], [0.26, 8.02, 10.45], [3.27, 10.92, 10.54], [0.61, 13.53, 10.68], [1.54, 9.68, 10.89], [0.61, 11.5, 11.12], [-1.14, 13.25, 11.85], [4.13, 7.79, 12.16], [-1.14, 11.24, 12.36], [1.52, 13.87, 12.46], [0.1, 9.46, 12.57], [2.76, 9.52, 12.62], [2.9, 11.7, 14.02], [0.24, 11.75, 14.07], [4.13, 7.35, 14.18], [1.47, 9.97, 14.28], [1.52, 13.43, 14.48], [1.47, 7.97, 14.79], [-0.31, 9.71, 15.49], [-1.19, 11.53, 15.8], [-0.3, 7.71, 15.99], [2.35, 10.33, 16.1], [0.1, 13.21, 16.21], [2.76, 13.26, 16.26], [3.73, 8.16, 17.65], [1.07, 8.22, 17.71], [-1.19, 11.09, 17.82], [1.47, 13.72, 17.92], [2.35, 9.89, 18.12], [1.47, 11.72, 18.42], [-0.31, 13.45, 19.11], [-0.37, 8.01, 19.43], [-0.28, 11.43, 19.61], [2.35, 14.1, 19.76], [0.94, 9.66, 19.84], [3.59, 9.74, 19.92], [3.77, 11.95, 21.22], [1.1, 11.99, 21.31], [-0.37, 7.55, 21.43], [2.34, 10.22, 21.64], [2.41, 13.64, 21.8], [2.38, 8.28, 22.31], [0.45, 9.91, 22.65], [-0.33, 11.79, 22.95], [0.45, 7.9, 23.2], [3.1, 10.91, 23.42], [1.0, 13.38, 23.48], [3.71, 13.43, 23.54], [0.16, 5.84, 44.37], [3.45, 3.88, 44.11], [1.4, 7.4, 43.83], [-0.54, 4.65, 43.42], [0.62, 3.54, 42.85], [2.15, 6.39, 42.4], [4.48, 5.28, 41.73], [3.01, 6.06, 41.06], [0.33, 3.95, 40.59], [3.49, 7.51, 40.31], [2.06, 4.98, 40.13], [0.76, 7.48, 39.31], [4.62, 4.99, 39.04], [3.01, 3.69, 38.84], [-0.13, 6.43, 38.3], [3.77, 7.29, 37.62], [0.74, 6.14, 36.94], [2.53, 3.92, 36.81], [3.75, 3.02, 36.03], [1.4, 4.98, 35.49], [-0.39, 4.02, 35.35], [2.9, 6.41, 35.11], [2.55, 3.81, 34.21], [0.51, 6.2, 33.96], [4.05, 5.23, 33.82], [1.69, 7.2, 33.29], [2.91, 6.3, 32.51], [4.71, 4.08, 32.37], [1.68, 2.92, 31.68], [0.25, 3.78, 31.01], [2.43, 6.52, 30.47], [0.77, 5.26, 30.31], [4.08, 7.6, 30.03], [3.43, 5.17, 29.22], [1.34, 7.65, 28.99], [-0.24, 6.28, 28.82], [2.52, 4.12, 28.22], [1.15, 5.17, 27.67], [3.33, 3.69, 26.87], [4.41, 6.4, 26.73], [0.51, 5.71, 26.12], [3.37, 7.34, 25.3], [1.42, 6.94, 25.43], [0.35, 4.35, 25.11], [-0.39, 10.7, 44.37], [2.9, 8.73, 44.11], [0.85, 12.25, 43.83], [-1.09, 9.51, 43.42], [0.06, 8.39, 42.85], [1.59, 11.24, 42.4], [3.92, 10.13, 41.73], [2.46, 10.91, 41.06], [-0.22, 8.81, 40.59], [2.93, 12.37, 40.31], [1.5, 9.83, 40.13], [0.21, 12.33, 39.31], [4.07, 9.85, 39.04], [2.46, 8.55, 38.84], [-0.68, 11.28, 38.3], [3.21, 12.15, 37.62], [0.18, 10.99, 36.94], [1.98, 8.77, 36.81], [3.2, 7.87, 36.03], [0.85, 9.83, 35.49], [-0.94, 8.87, 35.35], [2.34, 11.26, 35.11], [1.99, 8.66, 34.21], [-0.04, 11.05, 33.96], [3.49, 10.09, 33.82], [1.14, 12.05, 33.29], [2.36, 11.15, 32.51], [4.16, 8.93, 32.37], [1.13, 7.77, 31.68], [-0.3, 8.64, 31.01], [1.88, 11.37, 30.47], [0.2, 10.11, 30.29], [3.55, 12.46, 30.01], [2.77, 10.12, 29.12], [0.82, 12.43, 28.91], [-0.79, 11.11, 28.81], [1.84, 9.06, 28.14], [0.33, 9.91, 27.49], [2.78, 8.62, 26.89], [3.58, 11.2, 26.26], [-0.42, 10.26, 25.89], [2.39, 12.35, 24.83], [0.59, 11.26, 25.0], [-0.64, 8.83, 24.93], [0.72, 0.99, 44.37], [2.35, 13.58, 44.11], [1.96, 2.54, 43.83], [-1.65, 14.36, 43.42], [-0.49, 13.24, 42.85], [2.7, 1.54, 42.4], [5.03, 0.42, 41.73], [3.57, 1.2, 41.06], [-0.78, 13.66, 40.59], [4.04, 2.66, 40.31], [2.61, 0.13, 40.13], [1.32, 2.62, 39.31], [5.17, 0.14, 39.04], [1.9, 13.4, 38.84], [0.43, 1.58, 38.3], [4.32, 2.44, 37.62], [1.29, 1.28, 36.94], [1.42, 13.62, 36.81], [2.64, 12.72, 36.03], [1.95, 0.13, 35.49], [-1.5, 13.72, 35.35], [3.45, 1.56, 35.11], [1.44, 13.51, 34.21], [1.07, 1.35, 33.96], [4.6, 0.38, 33.82], [2.25, 2.34, 33.29], [3.46, 1.44, 32.51], [3.61, 13.78, 32.37], [0.57, 12.62, 31.68], [-0.85, 13.49, 31.01], [2.98, 1.67, 30.47], [1.32, 0.39, 30.29], [4.67, 2.69, 30.06], [3.85, 0.4, 28.91], [1.99, 2.75, 29.09], [0.33, 1.42, 28.84], [1.26, 13.82, 28.0], [1.34, 0.02, 27.47], [2.02, 13.41, 26.61], [0.41, 2.45, 27.03], [1.11, 1.24, 26.15], [4.11, 2.77, 25.23], [2.52, 1.49, 25.25], [-0.0, 1.03, 24.89]], "largest_force_eV_per_A": 0.016}, "notes_on_the_results": {"warnings": ["The joined cell has rearranged, moving an atom of O in Mg₂V₂O₇ by 2.0 Å, and another search could end elsewhere."]}, "run_times": ["structure search with the learned potential PET-MAD and D3 (252 atoms): 1,048 s on 16 vCPUs (AMD EPYC).", "r²SCAN+rVV10 potentials and edges of a bulk crystal in our DFT code, 2 runs (12 to 22 atoms): 6 to 8 s each on 16 vCPUs (AMD EPYC).", "HSE06 band edges of a bulk crystal in our DFT code, 2 runs (12 to 22 atoms): 7 to 21 s each on 16 vCPUs (AMD EPYC, Intel Xeon).", "r²SCAN+rVV10 relaxation of a slab in our DFT code, 3 runs (120 to 252 atoms): 125 to 2,504 s each on 16 vCPUs (AMD EPYC, Intel Xeon).", "r²SCAN+rVV10 single point of a slab in our DFT code, 3 runs (120 to 252 atoms): 126 to 516 s each on 16 vCPUs (Intel Xeon)."]}